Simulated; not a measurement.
{"material": "Pnma PtGe(101) on Pm-3m LaAlO₃(110)", "family": "metals on semiconductors and insulators", "design": {"substrate": "LaAlO3 Pm-3m", "film": "PtGe", "fit": 1}, "method": "One abrupt interface between two stoichiometric slabs in vacuum, at 0 K, with the film strained to the substrate. Indices are on the axes of each space group's standard setting. Each crystal was relaxed beforehand in r²SCAN+rVV10 in VASP. The learned potential PET-MAD ranked its faces and endings, and with D3 chose the arrangement, and but for magnetic metals and some other magnets set the film's thinning and inner displacements and each slab's far face, which DFT holds as they are. r²SCAN+rVV10 in our DFT code (PAW, 480 eV, dipole correction) relaxed up to 6 Å on each side of the interface, and the same atoms of each slab alone, for up to three pairs of endings. The values are those of the pair with the highest work of separation less the cost of its two cuts, which is the potential's less what the bare slabs gain in DFT. Band edges are those of the unstrained bulk crystals in HSE06, plus any spin–orbit shift from r²SCAN in VASP, lined up by the atoms' potentials in each slab's middle, and followed to the interface along any field there.", "check_against_measurements": {"summary": "The barriers were compared with published measurements on 249 pairs, whatever face was measured and with a pair's two barriers related by its measured gap, and were 0.45 eV off for electrons and 0.53 for holes (root mean square), with the largest misses on wide gaps. Their differences between two substrates under one metal beat predicting none, though for electrons only narrowly without the gaps of over 5 eV, but those between two metals on one substrate didn't: they were 0.44 eV off against 0.38, though 70% of those measured at 0.2 eV or more had the right sign. The works were compared with those of 62 pairs, mostly from liquid drops on ceramics or glass and then raised by 28% (the median by which the solid metals' calculated surface energies exceed their liquids' measured surface tensions), and were 0.76 J/m² too high on average, most of all on nitrides, SiC and diamond, and their differences were worse than predicting none (1.04 against 0.54 J/m²). The dipole is unchecked. Where two metals' barriers were calculated to differ by 0.65 eV or more, the measured difference was typically a third of that, so a ranking of metals is the calculation's, and may not hold in real contacts. The 25 electron barriers that were calculated at 0.6 eV or less, with 1.5 eV or more for holes, were 0.5 eV too low on average. About a fifth of the library was added after this comparison: most of its magnets, ordered alloys and semimetals, every crystal of over 24 atoms, and those with Pr, Nd or a noble gas. Eleven electron barriers with those metals, seven of them Cr's, were then 0.77 eV off, or 0.43 without Cr on BN, which was 2.2 eV too low. Three more were stopped unfinished.", "properties": {"electron barrier": {"bar": "missed, with an error in a change of substrate of 0.63 eV, against a bar of 0.40 and 1.31 for predicting no change", "least_change_taken_as_resolved": "0.65 eV"}, "hole barrier": {"bar": "missed, with an error in a change of substrate of 0.80 eV, against a bar of 0.40 and 1.71 for predicting no change", "least_change_taken_as_resolved": "0.8 eV"}}, "failed": {"a barrier's change between two metals on one substrate": "an error of 0.44 eV, against a bar of 0.40 and 0.38 for predicting no change", "work of separation": "an error in a change of 1.04 J/m², against a bar of 0.45 and 0.54 for predicting no change"}}, "known_limit": "Against measurements of liquid metals on crystals with a gap, this method's works of separation did worse than predicting no change. They are those of ideal, clean faces, and can be many times the measured ones, above all on diamond, SiC and nitrides.", "warnings": ["Nothing tests how far the two crystals would react in time, or whether this interface could be grown. Other faces, endings or oxygen contents can give very different values."], "caution": "Some of these results are doubtful; see the notes after them.", "substrate": {"formula": "LaAlO3", "space_group": "Pm-3m", "lattice_lengths_A": [3.775, 3.775, 3.775], "face": "(110)", "cells_in_the_ending": 1, "outer_planes_before_relaxing": "O, LaAlO at 1.3 Å, O₂ at 2.7 Å (the cut goes through a plane of O₂, and leaves it partly filled, with O)", "on_the_relaxed_bare_face": "each element's outermost atom lies at a depth of 0.0 Å for O, 0.9 Å for La and 1.1 Å for Al", "hse06_gap_eV": 4.87, "r2scan_rvv10_gap_without_spin_orbit_coupling_eV": 4.0, "spin_orbit_coupling_included": true, "bare_ionisation_energy_eV": 7.39, "bare_electron_affinity_eV": 2.52}, "film": {"formula": "PtGe", "space_group": "Pnma", "lattice_lengths_A": [5.757, 3.713, 6.092], "face": "(101)", "cells_in_the_ending": 1, "outer_planes_before_relaxing": "Ge, Pt₂Ge at 0.8 Å, Pt₂Ge at 2.5 Å", "on_the_relaxed_bare_face": "each element's outermost atom lies at a depth of 0.0 Å for Ge and 0.8 Å for Pt", "note": "The lattice lengths are the unstrained crystal's, and the bare levels the strained film's.", "bare_work_function_eV": 5.04}, "fit": "2 cells of PtGe(101) on 3 of LaAlO₃(110), with [010] along [001], in 60.5 Å² and 153 atoms; the film is strained by +1.7% and −4.5% in the plane and +0.8% along its normal", "values": {"electron_barrier_eV": 1.38, "hole_barrier_eV": 3.49, "work_of_separation_J_per_m2": 1.05, "shortest_distance_across_A": 1.86, "interface_dipole_eV": 1.14}, "standard_errors": {}, "definitions": {"electron_barrier_eV": "The substrate's conduction edge less the Fermi level.", "hole_barrier_eV": "The Fermi level less the substrate's valence edge.", "work_of_separation_J_per_m2": "The energy to part the interface into two relaxed slabs, with the film still strained.", "shortest_distance_across_A": "The shortest distance between an atom of the substrate and one of the film.", "interface_dipole_eV": "How far joining raises the film's levels against the substrate's, from where a common vacuum level puts them."}, "search": ["the learned potential PET-MAD, with D3's dispersion, relaxed 32 placings of 2 pairs of endings, and has a work of separation of 1.23 J/m² for this one", "LaAlO₃ ends, before relaxing and in one cell of its face, in O, LaAlO at 1.3 Å, O₂ at 2.7 Å (the cut goes through a plane of O₂, and leaves it partly filled, with O)", "PtGe ends, before relaxing and in one cell of its face, in Ge, Pt₂Ge at 0.8 Å, Pt₂Ge at 2.5 Å"], "other_endings": ["in the same DFT with PtGe ending in Pt₂Ge, Ge at 0.9 Å, Ge at 1.7 Å, Pt₂Ge at 2.5 Å, which ranks 0.06 J/m² behind: electron barrier 1.78 eV, hole barrier 3.09 eV, dipole +0.69 eV and work of separation 1.08 J/m², with a bare work function of 4.99 eV for PtGe and Ge–O nearest across (its joined cell's furthest atom, of Ge, moved 0.52 Å)"], "bonding": "shortest distance across 1.86 Å (Ge–O, the film's atom first); contacts within 1.17 times their covalent radii and 0.7 Å of both atoms' shortest: Ge–O 3.3 per nm² at 1.86–1.91 Å, Pt–O 1.7 per nm² at 2.23 Å, Ge–La 3.3 per nm² at 3.31–3.37 Å, Pt–La 1.7 per nm² at 3.41 Å", "structure": {"cell_A": [[3.775, 0.0, 0.0], [0.0, 16.015, 0.0], [0.0, 0.0, 44.8]], "symbols": "O La Al O O O La Al O O O La Al O O O La Al O O O La Al O O O La Al O O O La Al O O O La Al O O O La Al O O O La Al O O O La Al O O O La Al O O O La Al O O O La Al O O O La Al O O O La Al O O O La Al O O O La Al O O O La Al O O O La Al O O O La Al O O Ge Ge Pt Pt Pt Pt Ge Ge Ge Ge Pt Pt Pt Pt Ge Ge Ge Ge Pt Pt Pt Pt Ge Ge Ge Ge Pt Pt Pt Pt Ge Ge Ge Ge Pt Pt Pt Pt Ge Ge Ge Ge Pt Pt Pt Pt Ge Ge", "substrate_atoms": 105, "positions_from_the_learned_potential_A": [[1.89, 4.32, 6.76], [0.0, 5.28, 7.73], [1.89, 2.82, 7.84], [0.0, 2.53, 7.66], [1.89, 1.28, 8.97], [1.89, 3.9, 9.29], [3.77, 2.65, 10.47], [1.89, 5.34, 10.45], [0.0, 5.36, 10.45], [1.89, 4.06, 11.85], [1.89, 1.38, 11.74], [0.0, 0.0, 13.12], [1.89, 2.67, 13.12], [0.0, 2.67, 13.12], [1.89, 1.33, 14.46], [1.89, 4.0, 14.46], [0.0, 2.67, 15.79], [1.89, 0.0, 15.79], [0.0, 0.0, 15.79], [1.89, 4.0, 17.13], [1.89, 1.33, 17.13], [0.0, 0.0, 18.46], [1.89, 2.67, 18.46], [0.0, 2.67, 18.46], [1.89, 1.38, 19.85], [1.89, 4.05, 19.75], [3.77, 2.68, 21.06], [1.89, 15.99, 21.12], [3.77, 0.02, 21.15], [1.88, 3.89, 22.31], [1.88, 1.2, 22.61], [0.0, 15.97, 23.78], [1.87, 2.71, 23.64], [3.77, 2.5, 23.77], [1.87, 4.04, 24.86], [1.89, 9.66, 6.76], [0.0, 10.61, 7.73], [1.89, 8.16, 7.84], [0.0, 7.87, 7.66], [1.89, 6.62, 8.97], [1.89, 9.23, 9.29], [3.77, 7.99, 10.47], [1.89, 10.68, 10.45], [0.0, 10.7, 10.45], [1.89, 9.4, 11.85], [1.89, 6.72, 11.74], [0.0, 5.34, 13.12], [1.89, 8.01, 13.12], [0.0, 8.01, 13.12], [1.89, 6.67, 14.46], [1.89, 9.34, 14.46], [0.0, 8.01, 15.79], [1.89, 5.34, 15.79], [0.0, 5.34, 15.79], [1.89, 9.34, 17.13], [1.89, 6.67, 17.13], [0.0, 5.34, 18.46], [1.89, 8.01, 18.46], [0.0, 8.01, 18.46], [1.89, 6.72, 19.86], [1.89, 9.38, 19.75], [3.77, 8.03, 21.1], [1.89, 5.34, 21.14], [3.77, 5.36, 21.15], [1.89, 9.21, 22.33], [1.89, 6.52, 22.68], [0.02, 5.4, 23.89], [1.89, 8.07, 23.76], [0.0, 7.9, 23.78], [1.89, 9.51, 24.87], [1.89, 15.0, 6.76], [0.0, 15.95, 7.73], [1.89, 13.5, 7.84], [0.0, 13.21, 7.66], [1.89, 11.96, 8.97], [1.89, 14.57, 9.29], [3.77, 13.32, 10.47], [1.89, 0.0, 10.45], [0.0, 0.02, 10.45], [1.89, 14.74, 11.85], [1.89, 12.06, 11.74], [0.0, 10.68, 13.12], [1.89, 13.35, 13.12], [0.0, 13.35, 13.12], [1.89, 12.01, 14.46], [1.89, 14.68, 14.46], [0.0, 13.35, 15.79], [1.89, 10.68, 15.79], [0.0, 10.68, 15.79], [1.89, 14.68, 17.13], [1.89, 12.01, 17.13], [0.0, 10.68, 18.46], [1.89, 13.35, 18.46], [0.0, 13.35, 18.46], [1.89, 12.05, 19.86], [1.89, 14.73, 19.75], [3.77, 13.31, 21.12], [1.89, 10.66, 21.16], [0.0, 10.68, 21.15], [1.89, 14.6, 22.35], [1.89, 11.89, 22.63], [0.01, 10.64, 23.96], [1.89, 13.39, 23.73], [0.01, 13.3, 23.74], [1.89, 14.9, 24.87], [0.18, 12.81, 38.04], [0.18, 1.53, 37.48], [0.18, 15.14, 37.06], [2.07, 3.2, 37.25], [0.18, 12.77, 35.5], [2.06, 0.91, 35.57], [2.07, 14.45, 35.57], [2.07, 3.24, 34.71], [0.18, 1.05, 33.91], [0.18, 13.86, 33.15], [0.18, 3.41, 32.96], [2.07, 15.48, 33.04], [0.18, 1.08, 31.38], [2.07, 13.13, 31.43], [2.07, 2.71, 31.25], [2.13, 15.51, 30.52], [0.16, 13.33, 29.76], [0.16, 2.1, 28.87], [0.28, 15.7, 28.89], [1.96, 3.76, 28.9], [0.09, 13.41, 27.3], [2.1, 1.31, 27.27], [1.99, 14.95, 26.75], [2.64, 3.51, 26.44], [0.18, 4.8, 38.04], [0.18, 9.54, 37.48], [0.18, 7.13, 37.06], [2.07, 11.21, 37.25], [0.18, 4.76, 35.5], [2.06, 8.91, 35.57], [2.07, 6.45, 35.57], [2.07, 11.25, 34.71], [0.18, 9.06, 33.91], [0.18, 5.86, 33.15], [0.18, 11.42, 32.96], [2.07, 7.47, 33.04], [0.18, 9.08, 31.36], [2.07, 5.17, 31.42], [2.06, 10.68, 31.19], [2.12, 7.54, 30.47], [0.16, 5.35, 29.72], [0.13, 10.11, 28.66], [0.28, 7.7, 28.81], [1.99, 11.77, 28.85], [3.77, 5.47, 27.26], [2.05, 9.44, 27.13], [1.89, 6.94, 26.55], [1.99, 11.99, 26.34]], "relaxed_positions_A": [[1.89, 4.32, 6.76], [0.0, 5.28, 7.73], [1.89, 2.82, 7.84], [0.0, 2.53, 7.66], [1.89, 1.28, 8.97], [1.89, 3.9, 9.29], [3.77, 2.65, 10.47], [1.89, 5.34, 10.45], [0.0, 5.36, 10.45], [1.89, 4.06, 11.85], [1.89, 1.38, 11.74], [0.0, 0.0, 13.12], [1.89, 2.67, 13.12], [0.0, 2.67, 13.12], [1.89, 1.33, 14.46], [1.89, 4.0, 14.46], [0.0, 2.67, 15.79], [1.89, 0.0, 15.79], [0.0, 0.0, 15.79], [1.89, 4.0, 17.13], [1.89, 1.33, 17.13], [0.0, 0.0, 18.46], [1.89, 2.67, 18.46], [0.0, 2.67, 18.46], [1.89, 1.39, 19.86], [1.89, 4.06, 19.73], [3.77, 2.67, 21.09], [1.89, 15.99, 21.13], [3.77, 0.03, 21.15], [1.88, 3.89, 22.29], [1.88, 1.2, 22.63], [-0.01, 15.99, 23.82], [1.88, 2.73, 23.65], [3.77, 2.55, 23.74], [1.89, 4.11, 24.83], [1.89, 9.66, 6.76], [0.0, 10.61, 7.73], [1.89, 8.16, 7.84], [0.0, 7.87, 7.66], [1.89, 6.62, 8.97], [1.89, 9.23, 9.29], [3.77, 7.99, 10.47], [1.89, 10.68, 10.45], [0.0, 10.7, 10.45], [1.89, 9.4, 11.85], [1.89, 6.72, 11.74], [0.0, 5.34, 13.12], [1.89, 8.01, 13.12], [0.0, 8.01, 13.12], [1.89, 6.67, 14.46], [1.89, 9.34, 14.46], [0.0, 8.01, 15.79], [1.89, 5.34, 15.79], [0.0, 5.34, 15.79], [1.89, 9.34, 17.13], [1.89, 6.67, 17.13], [0.0, 5.34, 18.46], [1.89, 8.01, 18.46], [0.0, 8.01, 18.46], [1.89, 6.72, 19.86], [1.89, 9.39, 19.74], [3.78, 8.03, 21.12], [1.89, 5.34, 21.14], [3.78, 5.36, 21.14], [1.89, 9.2, 22.33], [1.9, 6.53, 22.67], [0.02, 5.36, 23.88], [1.9, 8.09, 23.74], [0.01, 7.88, 23.79], [1.9, 9.49, 24.88], [1.89, 15.0, 6.76], [0.0, 15.95, 7.73], [1.89, 13.5, 7.84], [0.0, 13.21, 7.66], [1.89, 11.96, 8.97], [1.89, 14.57, 9.29], [3.77, 13.32, 10.47], [1.89, 0.0, 10.45], [0.0, 0.02, 10.45], [1.89, 14.74, 11.85], [1.89, 12.06, 11.74], [0.0, 10.68, 13.12], [1.89, 13.35, 13.12], [0.0, 13.35, 13.12], [1.89, 12.01, 14.46], [1.89, 14.68, 14.46], [0.0, 13.35, 15.79], [1.89, 10.68, 15.79], [0.0, 10.68, 15.79], [1.89, 14.68, 17.13], [1.89, 12.01, 17.13], [0.0, 10.68, 18.46], [1.89, 13.35, 18.46], [0.0, 13.35, 18.46], [1.89, 12.06, 19.87], [1.89, 14.74, 19.74], [3.78, 13.29, 21.15], [1.89, 10.66, 21.17], [0.0, 10.68, 21.14], [1.89, 14.59, 22.35], [1.89, 11.89, 22.64], [0.02, 10.67, 24.03], [1.89, 13.4, 23.75], [0.0, 13.31, 23.72], [1.88, 14.9, 24.87], [0.15, 12.79, 38.09], [0.15, 1.51, 37.53], [0.16, 15.12, 37.11], [2.04, 3.18, 37.3], [0.16, 12.75, 35.55], [2.04, 0.89, 35.62], [2.04, 14.44, 35.63], [2.04, 3.22, 34.76], [0.15, 1.03, 33.96], [0.16, 13.84, 33.2], [0.16, 3.39, 33.01], [2.04, 15.46, 33.1], [0.16, 1.08, 31.46], [2.04, 13.1, 31.49], [2.04, 2.69, 31.29], [2.09, 15.49, 30.55], [0.14, 13.34, 29.8], [0.13, 2.12, 28.88], [0.24, 15.74, 28.97], [1.96, 3.76, 28.97], [0.04, 13.49, 27.34], [2.01, 1.36, 27.31], [1.94, 15.02, 26.78], [2.58, 3.53, 26.45], [0.15, 4.78, 38.09], [0.15, 9.52, 37.53], [0.16, 7.11, 37.11], [2.04, 11.19, 37.3], [0.16, 4.74, 35.55], [2.04, 8.89, 35.62], [2.04, 6.43, 35.63], [2.04, 11.23, 34.76], [0.15, 9.04, 33.96], [0.16, 5.84, 33.2], [0.16, 11.4, 33.01], [2.04, 7.45, 33.1], [0.16, 9.06, 31.45], [2.04, 5.14, 31.47], [2.04, 10.67, 31.23], [2.07, 7.54, 30.52], [0.13, 5.38, 29.77], [0.08, 10.14, 28.65], [0.22, 7.73, 28.87], [1.97, 11.78, 28.92], [3.76, 5.46, 27.29], [1.96, 9.51, 27.11], [1.89, 7.01, 26.84], [1.96, 12.08, 26.4]], "largest_force_eV_per_A": 0.046}, "notes_on_the_results": {"warnings": ["LaAlO₃'s bare levels, and so the dipole, are those of its partly filled plane, and may be far from a real surface's. So may the line-up, where the crystals hardly bond."]}, "run_times": ["structure search with the learned potential PET-MAD and D3 (153 atoms): 487 s on 16 vCPUs (AMD EPYC).", "r²SCAN+rVV10 potentials and edges of a bulk crystal in our DFT code (5 atoms): 4 s on 16 vCPUs (AMD EPYC).", "HSE06 band edges of a bulk crystal in our DFT code (5 atoms): 5 s on 16 vCPUs (AMD EPYC).", "r²SCAN+rVV10 relaxation of a slab in our DFT code, 5 runs (48 to 153 atoms): 75 to 1,285 s each on 16 vCPUs (AMD EPYC, Intel Xeon).", "r²SCAN+rVV10 single point of a slab in our DFT code, 5 runs (48 to 153 atoms): 47 to 690 s each on 16 vCPUs (AMD EPYC, Intel Xeon)."]}